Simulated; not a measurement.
{"property": "ideal tensile strength", "host": "Pt2Si", "host_structure": "ThH2-type", "load": "tension along [0 0 1]", "series": ["Ideal strengths of ThH2-type Pt2Si", "The ideal strength of ThH2-type crystals in tension along [0 0 1]"], "definition": "The crystal is stretched along [0 0 1], which is z, with its atoms and the other five stresses relaxed. The x axis is along [1 0 0]. The ideal strength is the first peak of the true stress against the engineering strain, along a path that keeps the cell's periodicity and the symmetry that the load leaves. It is an upper bound for a crystal with no defects, and real ones usually fail far below it.", "method": "r²SCAN, PBEsol and RPBE each relaxed the crystal and followed its own path, in VASP 6.6.1 (a patched build), in a cell of 3 atoms with 3,375 k-points and Methfessel–Paxton smearing of 0.2 eV. All values are from plane waves to 600 eV and the PAW datasets Pt_sv_GW and Si. Stresses were corrected for the basis's Pulay stress. An optimiser of ours relaxed whatever the load's symmetry leaves free, until what was left should change the stress by about 1% or 0.02 GPa, though a point, even the peak, can be some 6% high where the crystal is about to give way. The highest point was then nudged, within that symmetry, and relaxed again more tightly. A fall of under 2% or 0.12 GPa isn't counted as a peak. The peak is the highest calculated point, so its strain can be off by half a step, and its stress can be about 2% low. The runs had no spin, and at the highest stress a start from parallel moments found no lower state. r²SCAN's path was tested near its highest stress, and further back if it was unstable there. The test took the phonons by finite displacements (Phonopy), at the 8 wavevectors of a supercell of 24 atoms with 216 k-points, and long waves in every direction from the elastic constants under that stress. It misses instabilities at other wavevectors, and any that has healed by that strain. Wavevectors are in the conventional cell's reciprocal vectors. A long wave's stiffness isn't given where a phonon at Γ is imaginary. There is no spin–orbit coupling, zero-point motion or temperature.", "known_errors": "On the cases calculated so far, the main method missed its check against published measurements, most of them taken from abstracts or at second hand: the limit in tension should be at least the strength of the best whiskers, nanowires and sheets, and was 2.4 times that at the median of 31 axes. But it was over 10% below in 5, mostly fcc metals along [1 1 0], whose measurements are themselves doubtful. Over all, the order was right in 84% of the pairs whose measurements differ by over 30%. In a sample of cases, a finer k-mesh with less smearing moved most peaks by under 1%, but several metals' by up to 7%. Where a curve pauses, the mesh can also decide whether that pause counts as the first peak, and so change the value severalfold. Single points in a second code, our DFT code, on the same structures gave most peak stresses within 2%, and all over 1 GPa within 6%. A metal's first slope is less certain than its peak. ", "peak_stress_GPa": {"r2SCAN": 35.3, "PBEsol": 34.4, "RPBE": 30.1}, "agreement": "The methods span 5.2 GPa, or 16% of their mean size.", "strain_at_the_peak_percent": {"r2SCAN": 40.0, "PBEsol": 42.5, "RPBE": 37.5}, "how_the_path_ends": {"r2SCAN, PBEsol and RPBE": "The stress passes through a smooth peak."}, "earlier_instability": "In r²SCAN the path becomes unstable at about 17.0% strain and 23.5 GPa, which is 67% of its highest stress, by a soft phonon at q = (0, 0, 1). Beyond that the crystal would leave this path. It may fail there, or turn into a less symmetric form that carries more, which wasn't followed.", "peak_stress_over_modulus_under_this_load_r2SCAN": 0.21, "unstrained_crystal": {"space_group": "I4/mmm (139)", "conventional_cell_to_which_the_indices_refer": {"r2SCAN": {"a_ang": 3.943, "c_ang": 5.959}, "PBEsol": {"a_ang": 3.93, "c_ang": 5.944}, "RPBE": {"a_ang": 3.989, "c_ang": 6.048}}, "modulus_under_this_load_from_the_elastic_constants_r2SCAN_GPa": 168, "the_same_from_a_parabola_through_the_path's_first_three_points_r2SCAN_GPa": 165, "structure_r2SCAN": {"cell_ang": [[-1.972, 1.972, 2.979], [1.972, -1.972, 2.979], [1.972, 1.972, -2.979]], "atoms_ang": ["Pt 0.000 1.972 1.490", "Pt 1.972 0.000 1.490", "Si 0.000 0.000 0.000"]}}, "path_r2SCAN": {"columns": ["strain_percent", "stress_GPa", "energy_meV_per_atom", "volume_change_percent", "strain_along_x_percent", "strain_along_y_percent", "the_Pt–Pt_bond_that_stretches_most_ang"], "rows": ["0.0 | 0.01 | 0.0 | 0.0 | 0.0 | 0.0 | 2.979", "1.0 | 1.7 | 0.8 | 0.4 | -0.3 | -0.3 | 3.009", "2.5 | 4.33 | 5.1 | 1.0 | -0.7 | -0.7 | 3.054", "5.0 | 8.45 | 20.3 | 2.1 | -1.4 | -1.4 | 3.128", "7.5 | 12.0 | 44.3 | 3.2 | -2.0 | -2.0 | 3.203", "10.0 | 15.4 | 75.8 | 4.3 | -2.6 | -2.6 | 3.277", "12.5 | 18.7 | 114.8 | 5.6 | -3.1 | -3.1 | 3.352", "15.0 | 21.4 | 159.9 | 6.8 | -3.6 | -3.6 | 3.426", "17.5 | 24.1 | 210.6 | 8.2 | -4.0 | -4.0 | 3.501", "20.0 | 26.4 | 266.4 | 9.6 | -4.4 | -4.4 | 3.575", "22.5 | 28.5 | 326.5 | 11.0 | -4.8 | -4.8 | 3.65", "25.0 | 30.7 | 391.0 | 12.5 | -5.1 | -5.1 | 3.724", "27.5 | 32.4 | 459.4 | 14.1 | -5.4 | -5.4 | 3.799", "30.0 | 33.6 | 530.3 | 15.6 | -5.7 | -5.7 | 3.873", "32.5 | 34.5 | 603.1 | 17.0 | -6.0 | -6.0 | 3.948", "35.0 | 35.0 | 676.9 | 18.6 | -6.3 | -6.3 | 4.022", "37.5 | 35.2 | 751.1 | 20.1 | -6.6 | -6.6 | 4.097", "40.0 | 35.3 | 825.1 | 21.7 | -6.8 | -6.8 | 4.171", "42.5 | 35.2 | 898.8 | 23.3 | -7.0 | -7.0 | 4.246", "45.0 | 34.9 | 971.7 | 24.9 | -7.2 | -7.2 | 4.32", "47.5 | 34.3 | 1043.4 | 26.6 | -7.3 | -7.3 | 4.395"]}, "tests_of_stability_r2SCAN": {"columns": ["strain_percent", "lowest_phonon", "stiffness_of_the_softest_long_wave_GPa"], "rows": ["12.5 | 1.45 THz at q = (0.5, 0, 0.5) | 14.2", "15.0 | 1.16 THz at q = (0, 0, 1) | 8.0", "17.5 | 0.58i THz at q = (0, 0, 1) | 2.7", "20.0 | 1.47i THz at q = (0, 0, 1) | –", "32.5 | 3.07i THz at q = (0, 0, 1) | –"]}, "path_PBEsol_strain_percent_and_stress_GPa": "0.0 0.02; 1.0 1.63; 2.5 4.13; 5.0 8.07; 7.5 11.5; 10.0 14.9; 12.5 18.1; 15.0 20.8; 17.5 23.4; 20.0 25.8; 22.5 28.0; 25.0 30.0; 27.5 31.5; 30.0 32.5; 32.5 33.3; 35.0 33.8; 37.5 34.2; 40.0 34.4; 42.5 34.4; 45.0 34.3; 47.5 33.8; 50.0 33.2", "path_RPBE_strain_percent_and_stress_GPa": "0.0 0.0; 1.0 1.52; 2.5 3.93; 5.0 7.62; 7.5 10.8; 10.0 13.9; 12.5 16.6; 15.0 19.1; 17.5 21.4; 20.0 23.5; 22.5 25.3; 25.0 27.1; 27.5 28.4; 30.0 29.2; 32.5 29.7; 35.0 30.0; 37.5 30.1; 40.0 30.0; 42.5 29.7; 45.0 29.3", "at_the_highest_stress_r2SCAN": {"space_group": "I4/mmm (139)", "stresses_xx_yy_zz_yz_xz_xy_GPa_tension_positive": [0.0, 0.0, 35.3, 0.0, 0.0, 0.0], "bonds_in_the_cell_with_their_lengths_unstrained_and_here_ang": ["2 Pt–Pt: 2.98 to 4.17", "8 Pt–Si: 2.47 to 2.78", "4 Pt–Pt: 2.79 to 2.60"], "structure": {"cell_ang": [[-1.838, 1.838, 4.171], [1.838, -1.838, 4.171], [1.838, 1.838, -4.171]], "atoms_ang": ["Pt 0.000 1.838 2.086", "Pt 1.838 0.000 2.086", "Si 0.000 0.000 0.000"]}}, "run_times": ["r²SCAN relaxation of the crystal, in VASP (3 atoms): 499 s on 16 vCPUs (Intel Xeon).", "r²SCAN relaxations along the path, in VASP, 2 runs (3 atoms): 488 to 1,217 s each on 16 vCPUs (AMD EPYC).", "r²SCAN single point at the peak, and a trial of moments, in VASP (3 atoms): 316 s on 16 vCPUs (Intel Xeon).", "r²SCAN phonons and stiffness of the unstrained crystal, in VASP (24 atoms): 3,265 s on 32 vCPUs (AMD EPYC).", "r²SCAN phonons and stiffness of the strained crystal, in VASP, 5 runs (24 atoms): 1,655 to 4,257 s each on 32 vCPUs (AMD EPYC, Intel Xeon).", "PBEsol relaxation of the crystal, in VASP (3 atoms): 87 s on 16 vCPUs (AMD EPYC).", "PBEsol relaxations along the path, in VASP (3 atoms): 852 s on 16 vCPUs (Intel Xeon).", "RPBE relaxation of the crystal, in VASP (3 atoms): 82 s on 16 vCPUs (AMD EPYC).", "RPBE relaxations along the path, in VASP (3 atoms): 889 s on 16 vCPUs (Intel Xeon)."]}